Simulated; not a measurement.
{"series": "Adsorption of MgCp2 on metals with adsorbed O", "what_changes": "the metal, with its usual cover of O", "about": "These values are gathered from the members' own records, and the series may have further members that aren't given here. A pair of members is compared in the methods that have both. The methods disagree on it if two put it in opposite orders, each by more than any stated margin, and it's otherwise too close to tell if one is within that margin. Signs are counted likewise. A percentage is null where the mean size is within the margin. Agreement between methods doesn't show that they're right.", "quantities": [{"quantity": "adsorption energy, in eV", "methods_and_checks": ["Plane-wave PAW DFT, with one adsorbate in a periodic slab's cell. A learned potential proposed the poses, r²SCAN+rVV10 relaxed the best, and the other functionals took its lowest structure, which they relaxed again on metals and left as it was elsewhere, so another form may be lower in them. Each value is for the lowest structure found in which the adsorbate stays whole, counted from the clean slab and the free adsorbate, and is negative for binding. A member that reacted in every start, or in effect in its lowest structure, is missing. Reactions weren't searched for and no barrier was calculated, so a member with no remark on a lower product may be only metastable too. Members can also differ in their cell, as each one's coverage shows, and unlike surfaces in their slab's thickness and in how fully they're ended."], "members": [{"member": "Mo(110), with half a layer of O in threefold hollows (2×1)", "note": "0.9 per nm²; Mg bonded to the surface's O at 2.05 Å, with 4 Mg–C bonds much stretched; its class is unchecked against measurements; its own record has a doubt", "r²SCAN+rVV10": -1.88, "rev-vdW-DF2": -1.65, "vdW-DF2": -1.32}, {"member": "Ru(0001), with a quarter layer of O in hcp hollows (2×2)", "note": "1.0 per nm²; Mg bonded to the surface's O at 1.97 Å, with 3 Mg–C bonds much stretched; its class is unchecked against measurements; its own record has a doubt", "r²SCAN+rVV10": -1.98, "rev-vdW-DF2": -1.73, "vdW-DF2": -1.34}, {"member": "W(110), with half a layer of O in threefold hollows (2×1)", "note": "0.9 per nm²; Mg bonded to the surface's O at 2.06 Å, with 4 Mg–C bonds much stretched; its class is unchecked against measurements; its own record has a doubt", "r²SCAN+rVV10": -1.65, "rev-vdW-DF2": -1.43, "vdW-DF2": -0.99}, {"member": "Ir(111), with a quarter layer of O in fcc hollows (2×2)", "note": "1.0 per nm²; Mg bonded to the surface's Ir at 2.64 Å, with 3 Mg–C bonds much stretched; its class is unchecked against measurements; its own record has a doubt", "r²SCAN+rVV10": -2.35, "rev-vdW-DF2": -2.03, "vdW-DF2": -1.35}], "agreement": {"margin": 0.05, "all methods": {"on_each_member's_sign": {"agree": 4, "disagree": 0}, "on_each_pair's_order": {"agree": 3, "disagree": 0, "too_close_to_tell": 3}}, "rev-vdW-DF2 against r²SCAN+rVV10": {"on_each_member's_sign": {"agree": 4, "disagree": 0}, "on_each_pair's_order": {"agree": 6, "disagree": 0}, "mean_difference": 0.255, "mean_absolute_difference_as_percent_of_the_mean_size": 13.0, "mean_absolute_difference_in_changes_between_members_as_percent_of_their_mean_size": 14.5}, "vdW-DF2 against r²SCAN+rVV10": {"on_each_member's_sign": {"agree": 4, "disagree": 0}, "on_each_pair's_order": {"agree": 3, "disagree": 0, "too_close_to_tell": 3}, "mean_difference": 0.715, "mean_absolute_difference_as_percent_of_the_mean_size": 36.4, "mean_absolute_difference_in_changes_between_members_as_percent_of_their_mean_size": 60.9}}}]}